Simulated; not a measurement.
{"formula": "Fr2Se2O5", "space_group": "Cm", "property": "effective masses", "method": {"name": "r²SCAN+rVV10 without spin–orbit coupling or phonons, as the bare bands' conductivity masses, averaged over each edge's carriers at 300 K", "program": "The DFT code and BoltzTraP2 26.3.1"}, "notes": ["A carrier's mass is the harmonic mean over directions.", "The distance to the next band is the least at one k-point, among the states within 0.1 eV of the edge.", "Coordinates of k are in the reciprocal axes of the conventional cell.", "The remaining notes are on the crystal's structure and ground state.", "Nearly all the compounds of Fr from which the hull is built are copies of like elements' compounds, so a missing competing phase is likelier than usual.", "The gap in r²SCAN+rVV10 is typically 20 to 30% too narrow, by our tests."], "caution": "Some of these results are doubtful; see the notes after them.", "values": {"electron_mass_mₑ": 2.5, "electron_masses_by_direction_mₑ": {"at 21° from [101]": 1.2, "at 14° from [10−1]": 3.1, "along b": 15}, "electron_density_of_states_mass_mₑ": 3.2, "effective_density_of_conduction_states_at_300_K_per_cm3": 1.4e+20, "conduction_bottom_at": "Γ", "distance_to_the_next_conduction_band_eV": 0.64, "hole_mass_mₑ": 6.0, "hole_masses_by_direction_mₑ": {"along c": 2.5, "along b": 16, "normal to the bc plane": 33}, "hole_density_of_states_mass_mₑ": 7.1, "effective_density_of_valence_states_at_300_K_per_cm3": 4.8e+20, "valence_top_at": "zone-boundary point k = (0, 1, 0.5)", "distance_to_the_next_valence_band_eV": 0.21}, "structure": {"cell": {"a": 7.996, "b": 12.087, "c": 4.11, "beta": 93.71}, "sites": [["Fr", "4b", 0, 0.2343, 0], ["Se", "2a", 0.2638, 0, 0.3593], ["Se", "2a", 0.6609, 0, 0.5612], ["O", "2a", 0.4806, 0, 0.2425], ["O", "4b", 0.2604, 0.3892, 0.4335], ["O", "4b", 0.262, 0.1119, 0.5952]], "relaxed_in": "r²SCAN+rVV10", "starting_structure": "a guess, made by putting other elements into another crystal's structure, with its cell estimated from like compounds, by learned potentials and a fit to DFT's volumes"}, "ground_state": {"method": "r²SCAN+rVV10", "program": "dft", "energy_above_hull_meV_per_atom": 0, "magnetic_order": "none"}, "notes_on_the_results": {"notes": ["The remaining notes are on the crystal's structure and ground state.", "The crystal's relaxation began in space group P1 with 9 atoms in the primitive cell, and ended within 0.03 Å of the higher symmetry of space group Cm.", "Started from a learned potential's guess instead, DFT relaxes the crystal into another form, with space group P1 and 21.98 Å³ per atom, which is 9 meV per atom lower, and which the energy above the hull doesn't count."], "on_the_method": {"known_error": "We have no test on bands as narrow as its holes', whose masses depend strongly on the functional, and whose real carriers often hop as small polarons, while in our tests the electrons' masses of 12 semiconductors were 8% off HSE06's."}}, "run_times": {"this_property": ["r²SCAN+rVV10 single point with band energies, 5 runs (9 atoms, 54 k-points): from 12 s (bands at 116 k-points) to 50 s (bands at 320 k-points) on 16 vCPUs, summing to 2.1 min.", "BoltzTraP2, band interpolation and Boltzmann transport (9 atoms, 3 bands, 535 irreducible k-points): 11 s on 4 vCPUs (AMD EPYC).", "Together these used 35 vCPU-minutes."]}}